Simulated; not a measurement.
{"material": "Fm-3m HfO₂(111) on Fm-3m PbS(100)", "family": "junctions of semiconductors and insulators", "design": {"substrate": "PbS", "film": "HfO2 Fm-3m", "fit": 1}, "method": "One abrupt interface between two stoichiometric slabs in vacuum, at 0 K, with the film strained to the substrate. Indices are on the axes of each space group's standard setting. Each crystal was relaxed beforehand in r²SCAN+rVV10 in VASP. The learned potential PET-MAD ranked its faces and endings, and with D3 chose the arrangement, and but for magnetic metals and some other magnets set the film's thinning and inner displacements and each slab's far face, which DFT holds as they are. r²SCAN+rVV10 in our DFT code (PAW, 480 eV, dipole correction) relaxed up to 6 Å on each side of the interface, and the same atoms of each slab alone, for up to three pairs of endings. The values are those of the pair with the highest work of separation less the cost of its two cuts, which is the potential's less what the bare slabs gain in DFT. Band edges are those of the unstrained bulk crystals in HSE06, plus any spin–orbit shift, lined up by the atoms' potentials in each slab's middle, and followed to the interface along any field there. The spin–orbit shifts of PbS are HSE06's own, on that build. They're how far the whole zone's edges move, against the mean potential, when the coupling is turned on. The spin–orbit shifts of HfO₂ are from r²SCAN in VASP.", "check_against_measurements": {"summary": "The valence offsets were compared with published measurements on 103 pairs, whatever face was measured, and the conduction offsets on 40, many of them derived from measured gaps. They were 0.91 and 0.93 eV off (root mean square). Half of the valence offsets were within 0.38 eV, but 19 missed by over 1 eV, and the worst by 3.9 eV. Sorted afterwards, those with a face that is said to be made neutral by a partly filled plane, or with a warning of a field, did no better than predicting no change, and those with a gap of over 6 eV were about 1.2 eV off. The work and the dipole are unchecked. About a fifth of the library was added after this comparison: most of its magnets, ordered alloys and semimetals, every crystal of over 24 atoms, and those with Pr, Nd or a noble gas.", "properties": {"valence offset": {"bar": "missed, with a mean error in a change of 0.92 eV, against a bar of 0.35 and 1.76 for predicting no change", "least_change_taken_as_resolved": "0.95 eV"}, "conduction offset": {"bar": "missed, with a mean error in a change of 0.70 eV, against a bar of 0.35 and 1.42 for predicting no change", "least_change_taken_as_resolved": "0.95 eV"}}}, "known_limit": "Our DFT code often warns that a k-mesh, which is shifted off Γ, lacks the crystal's symmetry. For 107 bulk crystals with that warning, the HSE06 gaps were within 0.1 eV of VASP's. Its effect on the slabs is untested.", "warnings": ["Nothing tests how far the two crystals would react in time, or whether this interface could be grown. Other faces, endings or oxygen contents can give very different values."], "caution": "Some of these results are doubtful; see the notes after them.", "substrate": {"formula": "PbS", "space_group": "Fm-3m", "lattice_lengths_A": [5.944, 5.944, 5.944], "face": "(100)", "cells_in_the_ending": 1, "outer_planes_before_relaxing": "PbS, PbS at 3.0 Å", "on_the_relaxed_bare_face": "each element's outermost atom lies at a depth of 0.0 Å for Pb and 0.0 Å for S", "hse06_gap_eV": 0.3, "r2scan_rvv10_gap_without_spin_orbit_coupling_eV": 0.59, "spin_orbit_coupling_included": true, "bare_ionisation_energy_eV": 4.4, "bare_electron_affinity_eV": 4.1}, "film": {"formula": "HfO2", "space_group": "Fm-3m", "lattice_lengths_A": [5.038, 5.038, 5.038], "face": "(111)", "cells_in_the_ending": 1, "outer_planes_before_relaxing": "O, Hf at 0.7 Å, O at 1.5 Å, O at 2.9 Å", "on_the_relaxed_bare_face": "each element's outermost atom lies at a depth of 0.0 Å for O and 0.8 Å for Hf", "note": "The lattice lengths are the unstrained crystal's, and the bare levels the strained film's.", "hse06_gap_eV": 5.43, "r2scan_rvv10_gap_without_spin_orbit_coupling_eV": 4.29, "spin_orbit_coupling_included": true, "bare_ionisation_energy_eV": 7.98, "bare_electron_affinity_eV": 2.55}, "fit": "5 cells of HfO₂(111) on 3 of PbS(100), with [1-21] along [001], in 53.0 Å² and 153 atoms; the film is strained by +0.1% and −3.7% in the plane and +2.3% along its normal", "values": {"valence_offset_eV": -2.8, "conduction_offset_eV": 2.33, "work_of_separation_J_per_m2": 0.52, "shortest_distance_across_A": 2.6, "interface_dipole_eV": 0.78, "alignment": "straddling (type I), with the lower conduction edge in PbS and the higher valence edge in PbS"}, "standard_errors": {}, "definitions": {"valence_offset_eV": "The film's valence edge less the substrate's.", "conduction_offset_eV": "The film's conduction edge less the substrate's.", "work_of_separation_J_per_m2": "The energy to part the interface into two relaxed slabs, with the film still strained.", "shortest_distance_across_A": "The shortest distance between an atom of the substrate and one of the film.", "interface_dipole_eV": "How far joining raises the film's levels against the substrate's, from where a common vacuum level puts them."}, "search": ["the learned potential PET-MAD, with D3's dispersion, relaxed 32 placings, and has a work of separation of 0.55 J/m² for this one", "PbS ends, before relaxing and in one cell of its face, in PbS, PbS at 3.0 Å", "HfO₂ ends, before relaxing and in one cell of its face, in O, Hf at 0.7 Å, O at 1.5 Å, O at 2.9 Å"], "other_endings": [], "bonding": "shortest distance across 2.60 Å (O–Pb, the film's atom first); contacts within 1.17 times their covalent radii and 0.7 Å of both atoms' shortest: Hf–S 1.9 per nm² at 2.70 Å", "structure": {"cell_A": [[4.203, 4.203, 0.0], [-8.407, 4.203, 0.0], [0.0, 0.0, 57.6]], "symbols": "Pb S Pb S Pb S Pb S Pb S Pb S Pb S Pb S Pb S Pb S Pb S Pb S Pb S Pb S Pb S Pb S Pb S Pb S Pb S Pb S Pb S Pb S Pb S Pb S O Hf O O Hf O O Hf O O Hf O O Hf O O Hf O O Hf O O Hf O O Hf O O Hf O O Hf O O Hf O O Hf O O Hf O O Hf O O Hf O O Hf O O Hf O O Hf O O Hf O O Hf O O Hf O O Hf O O Hf O O Hf O O Hf O O Hf O O Hf O O Hf O O Hf O O Hf O O Hf O O Hf O O Hf O O Hf O", "substrate_atoms": 48, "positions_from_the_learned_potential_A": [[-2.1, 6.31, 7.29], [-4.2, 4.21, 7.34], [-4.2, 4.2, 10.11], [-2.1, 6.3, 10.07], [-2.1, 6.3, 13.22], [-4.2, 4.2, 13.22], [-4.2, 4.2, 16.19], [-2.1, 6.3, 16.19], [-2.1, 6.3, 19.16], [-4.2, 4.2, 19.16], [-4.2, 4.2, 22.14], [-2.1, 6.3, 22.14], [-2.13, 6.32, 25.24], [-4.23, 4.2, 25.25], [-4.15, 4.32, 28.08], [-2.21, 6.28, 27.96], [-6.3, 6.31, 7.29], [0.01, 0.01, 7.34], [-4.2, 8.4, 10.11], [-6.3, 6.3, 10.07], [2.1, 2.1, 13.22], [0.0, 0.0, 13.22], [-0.0, 0.0, 16.19], [2.1, 2.1, 16.19], [2.1, 2.1, 19.16], [-0.0, 0.0, 19.16], [-0.0, 0.0, 22.14], [-6.3, 6.3, 22.14], [2.09, 2.11, 25.23], [0.0, 0.02, 25.14], [0.08, 0.1, 28.15], [2.06, 2.09, 28.01], [-2.1, 2.1, 7.29], [0.01, 4.21, 7.34], [0.0, 4.2, 10.11], [-2.1, 2.1, 10.07], [-2.1, 2.1, 13.22], [-0.0, 4.2, 13.22], [-0.0, 4.2, 16.19], [-2.1, 2.1, 16.19], [-2.1, 2.1, 19.16], [-0.0, 4.2, 19.16], [-0.0, 4.2, 22.14], [-2.1, 2.1, 22.14], [-2.1, 2.08, 25.24], [-0.01, 4.2, 25.23], [0.12, 4.26, 28.1], [-2.14, 2.02, 27.97], [-2.74, 4.99, 50.31], [-4.12, 3.61, 49.47], [-4.7, 5.54, 48.71], [-4.1, 3.63, 47.31], [-4.67, 5.58, 46.54], [-2.71, 5.02, 45.77], [-4.63, 5.62, 44.31], [-2.68, 5.05, 43.55], [-4.09, 3.64, 42.79], [-2.67, 5.06, 41.33], [-4.08, 3.65, 40.57], [-4.65, 5.6, 39.81], [-4.07, 3.66, 38.36], [-4.64, 5.61, 37.6], [-2.69, 5.04, 36.83], [-4.6, 5.65, 35.36], [-2.66, 5.08, 34.65], [-4.08, 3.68, 33.84], [-2.61, 5.14, 32.47], [-4.03, 3.69, 31.73], [-4.51, 5.63, 30.79], [3.15, 3.3, 50.31], [1.77, 1.93, 49.47], [1.18, 3.86, 48.71], [1.79, 1.95, 47.31], [1.22, 3.9, 46.54], [3.18, 3.34, 45.77], [1.26, 3.94, 44.31], [3.21, 3.37, 43.55], [1.8, 1.96, 42.79], [3.22, 3.38, 41.33], [1.81, 1.97, 40.57], [1.24, 3.92, 39.81], [1.82, 1.98, 38.36], [1.25, 3.93, 37.6], [3.2, 3.36, 36.83], [1.28, 3.97, 35.36], [3.23, 3.4, 34.63], [1.84, 2.0, 33.82], [3.26, 3.42, 32.34], [1.85, 2.0, 31.62], [1.27, 4.05, 30.77], [-6.1, 4.14, 50.31], [-3.28, 6.97, 49.47], [0.34, 0.5, 48.71], [-3.26, 6.99, 47.31], [0.38, 0.54, 46.54], [-6.07, 4.18, 45.77], [0.42, 0.58, 44.31], [-6.04, 4.21, 43.55], [-3.25, 7.0, 42.79], [-6.03, 4.22, 41.33], [-3.24, 7.01, 40.57], [0.4, 0.56, 39.81], [-3.23, 7.02, 38.36], [0.41, 0.57, 37.6], [-6.05, 4.2, 36.83], [0.45, 0.61, 35.37], [-6.03, 4.25, 34.63], [-3.23, 7.06, 33.83], [-6.01, 4.3, 32.38], [-3.18, 7.02, 31.69], [0.45, 0.61, 30.71], [0.62, 5.83, 50.31], [-0.76, 4.45, 49.47], [-1.34, 6.39, 48.71], [-0.74, 4.47, 47.31], [-1.31, 6.42, 46.54], [0.65, 5.86, 45.77], [-1.26, 6.46, 44.31], [0.69, 5.89, 43.55], [-0.72, 4.48, 42.79], [0.7, 5.9, 41.33], [-0.71, 4.49, 40.57], [-1.28, 6.44, 39.81], [-0.7, 4.5, 38.36], [-1.27, 6.45, 37.6], [0.68, 5.88, 36.83], [-1.25, 6.48, 35.35], [0.71, 5.91, 34.64], [-0.68, 4.48, 33.84], [-3.42, 1.74, 32.46], [-0.68, 4.54, 31.73], [-1.17, 6.5, 30.89], [-0.22, 2.46, 50.31], [-1.6, 1.09, 49.47], [-2.18, 3.02, 48.71], [-1.58, 1.11, 47.31], [-2.15, 3.06, 46.54], [-0.19, 2.49, 45.77], [-2.11, 3.1, 44.31], [-0.15, 2.53, 43.55], [-1.56, 1.12, 42.79], [-0.14, 2.54, 41.33], [-1.56, 1.13, 40.57], [-2.13, 3.08, 39.81], [-1.55, 1.14, 38.36], [-2.12, 3.09, 37.6], [-0.16, 2.52, 36.83], [-2.09, 3.12, 35.35], [-0.12, 2.54, 34.63], [-1.5, 1.13, 33.82], [-0.06, 2.56, 32.37], [-1.54, 1.18, 31.67], [-2.07, 3.2, 30.88]], "relaxed_positions_A": [[-2.1, 6.31, 7.29], [-4.2, 4.21, 7.34], [-4.2, 4.2, 10.11], [-2.1, 6.3, 10.07], [-2.1, 6.3, 13.22], [-4.2, 4.2, 13.22], [-4.2, 4.2, 16.19], [-2.1, 6.3, 16.19], [-2.1, 6.3, 19.16], [-4.2, 4.2, 19.16], [-4.2, 4.2, 22.14], [-2.1, 6.3, 22.14], [-2.1, 6.33, 25.19], [-4.24, 4.24, 25.23], [-4.1, 4.31, 28.07], [-2.2, 6.31, 27.95], [-6.3, 6.31, 7.29], [0.01, 0.01, 7.34], [-4.2, 8.4, 10.11], [-6.3, 6.3, 10.07], [2.1, 2.1, 13.22], [0.0, 0.0, 13.22], [0.0, 0.0, 16.19], [2.1, 2.1, 16.19], [2.1, 2.1, 19.16], [0.0, 0.0, 19.16], [0.0, 0.0, 22.14], [-6.3, 6.3, 22.14], [2.09, 2.11, 25.07], [0.02, 0.05, 25.11], [0.02, 0.06, 28.08], [2.01, 2.07, 28.37], [-2.1, 2.1, 7.29], [0.01, 4.21, 7.34], [0.0, 4.2, 10.11], [-2.1, 2.1, 10.07], [-2.1, 2.1, 13.22], [0.0, 4.2, 13.22], [0.0, 4.2, 16.19], [-2.1, 2.1, 16.19], [-2.1, 2.1, 19.16], [0.0, 4.2, 19.16], [0.0, 4.2, 22.14], [-2.1, 2.1, 22.14], [-2.1, 2.12, 25.18], [0.01, 4.19, 25.22], [0.08, 4.33, 28.08], [-2.14, 2.05, 27.95], [-2.72, 4.97, 50.28], [-4.1, 3.59, 49.44], [-4.68, 5.53, 48.68], [-4.08, 3.61, 47.28], [-4.65, 5.56, 46.51], [-2.69, 5.0, 45.75], [-4.6, 5.6, 44.28], [-2.65, 5.03, 43.52], [-4.06, 3.62, 42.76], [-2.64, 5.04, 41.3], [-4.05, 3.63, 40.54], [-4.62, 5.58, 39.78], [-4.04, 3.64, 38.33], [-4.61, 5.59, 37.57], [-2.66, 5.02, 36.81], [-4.5, 5.64, 35.34], [-2.62, 5.05, 34.6], [-4.12, 3.67, 33.78], [-2.58, 5.13, 32.46], [-4.01, 3.71, 31.7], [-4.39, 5.61, 30.67], [3.17, 3.29, 50.28], [1.79, 1.91, 49.44], [1.21, 3.84, 48.68], [1.81, 1.93, 47.28], [1.24, 3.88, 46.51], [3.2, 3.32, 45.75], [1.28, 3.92, 44.28], [3.23, 3.35, 43.52], [1.82, 1.94, 42.76], [3.24, 3.36, 41.3], [1.83, 1.95, 40.54], [1.26, 3.9, 39.78], [1.84, 1.96, 38.33], [1.27, 3.91, 37.57], [3.22, 3.34, 36.81], [1.31, 4.03, 35.34], [3.25, 3.37, 34.55], [1.85, 1.97, 34.09], [3.17, 3.29, 32.28], [1.91, 2.02, 31.06], [1.28, 4.13, 30.66], [-6.08, 4.13, 50.28], [-3.25, 6.95, 49.44], [0.36, 0.48, 48.68], [-3.23, 6.97, 47.28], [0.4, 0.52, 46.51], [-6.05, 4.16, 45.75], [0.44, 0.56, 44.28], [-6.02, 4.19, 43.52], [-3.22, 6.98, 42.76], [-6.01, 4.2, 41.3], [-3.21, 7.0, 40.54], [0.42, 0.54, 39.78], [-3.2, 7.0, 38.33], [0.43, 0.55, 37.57], [-6.03, 4.18, 36.81], [0.42, 0.54, 35.4], [-6.02, 4.29, 34.58], [-3.19, 7.11, 33.75], [-6.02, 4.46, 32.27], [-3.14, 7.05, 31.65], [0.39, 0.5, 30.63], [0.65, 5.81, 50.28], [-0.73, 4.43, 49.44], [-1.32, 6.37, 48.68], [-0.71, 4.45, 47.28], [-1.28, 6.4, 46.51], [0.68, 5.84, 45.75], [-1.24, 6.44, 44.28], [0.71, 5.87, 43.52], [-0.7, 4.46, 42.76], [0.72, 5.88, 41.3], [-0.69, 4.47, 40.54], [-1.26, 6.42, 39.78], [-0.68, 4.48, 38.33], [-1.25, 6.44, 37.57], [0.7, 5.86, 36.81], [-1.22, 6.43, 35.32], [0.73, 5.9, 34.59], [-0.65, 4.41, 33.78], [-3.39, 1.73, 32.45], [-0.61, 4.51, 31.7], [-1.15, 6.52, 30.91], [-0.19, 2.44, 50.28], [-1.57, 1.07, 49.44], [-2.16, 3.0, 48.68], [-1.55, 1.09, 47.28], [-2.12, 3.04, 46.51], [-0.16, 2.48, 45.75], [-2.08, 3.08, 44.28], [-0.13, 2.51, 43.52], [-1.54, 1.1, 42.76], [-0.12, 2.52, 41.3], [-1.53, 1.11, 40.54], [-2.1, 3.06, 39.78], [-1.52, 1.12, 38.33], [-2.09, 3.07, 37.57], [-0.14, 2.5, 36.81], [-2.1, 3.1, 35.32], [-0.04, 2.51, 34.58], [-1.41, 1.14, 33.75], [0.13, 2.51, 32.26], [-1.47, 1.18, 31.64], [-2.01, 3.17, 30.9]], "largest_force_eV_per_A": 0.059}, "notes_on_the_results": {"warnings": ["Spin–orbit coupling may close or invert PbS's gap, so its edges may be out by a few tenths of an eV.", "The comparison with measurements had no search of the whole zone, and took every spin–orbit shift from r²SCAN, so it doesn't test how the edges of PbS are found here."]}, "run_times": ["structure search with the learned potential PET-MAD and D3 (153 atoms): 190 s on 16 vCPUs (Intel Xeon).", "r²SCAN+rVV10 potentials and edges of a bulk crystal in our DFT code, 2 runs (2 to 3 atoms): 5 to 7 s each on 16 vCPUs (AMD EPYC, Intel Xeon).", "HSE06 band edges of a bulk crystal in our DFT code, 2 runs (2 to 3 atoms): 8 s each on 16 vCPUs (AMD EPYC, Intel Xeon).", "r²SCAN+rVV10 relaxation of a slab in our DFT code, 3 runs (48 to 153 atoms): 34 to 1,625 s each on 16 vCPUs (AMD EPYC, Intel Xeon).", "r²SCAN+rVV10 single point of a slab in our DFT code, 3 runs (48 to 153 atoms): 38 to 322 s each on 16 vCPUs (AMD EPYC).", "HSE06 band edges of PbS, at listed points and over the zone, in our DFT code (2 atoms): 9 s on 16 vCPUs (AMD EPYC).", "HSE06 band edges of PbS over the zone, without and with spin–orbit coupling, each started from r²SCAN, in our DFT code (2 atoms): 54 s on 16 vCPUs (Intel Xeon).", "HSE06 band edges of HfO₂, at listed points and over the zone, in our DFT code (3 atoms): 7 s on 16 vCPUs (Intel Xeon)."]}